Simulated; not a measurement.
{"formula": "Ba3Ni7Al2", "space_group": "R-3m", "property": "plasma frequency and Fermi velocity", "method": {"name": "r²SCAN", "program": "The DFT code and BoltzTraP2 26.3.1", "known_error": "In our tests on 28 metals, its plasma frequencies missed the measured ones by 13% in the median and were mostly too high, most of all in the magnets Fe and FeSn, at 1.7 and 2.6 times the measured."}, "notes": ["BoltzTraP2 interpolated the bands from 5975 irreducible k-points. The sums over the Fermi surface are at 300 K, without spin–orbit coupling. The plasma frequency is Drude's, unscreened. All electrons are taken to have one mean free path λ, which isn't calculated. Correlations that make electrons heavier are left out."], "caution": "The crystal's structure or ground state is in some doubt; see the notes after the results.", "structure": {"cell": {"a": 5.954, "c": 22.002}, "sites": [["Ba", "3a", 0, 0, 0], ["Ba", "6c", 0, 0, 0.1529], ["Ni", "3b", 0, 0, 0.5], ["Ni", "18h", 0.1323, 0.8677, 0.4069], ["Al", "6c", 0, 0, 0.3143]], "relaxed_in": "r²SCAN", "starting_structure": "a guess, made by putting other elements into a structure that a learned potential had relaxed, and scaling its cell"}, "values": {"plasma_frequency_eV": 2.78, "rms_fermi_velocity_1e5_m_per_s": 3.1, "resistivity_times_mean_free_path_1e-16_ohm_m2": 21.8, "lowest_plasma_frequency_eV": 2.66, "highest_plasma_frequency_eV": 2.85, "resistivity_times_mean_free_path_along_best_axis_1e-16_ohm_m2": 21.0, "resistivity_times_mean_free_path_along_worst_axis_1e-16_ohm_m2": 23.5}, "ground_state": {"method": "r²SCAN", "program": "dft", "energy_above_hull_meV_per_atom": 221, "magnetic_order": "none"}, "notes_on_the_results": {"notes": ["The plasma frequency is 2.85 eV in the ab plane and 2.66 along c, with a root mean square of 2.78. On their own k-mesh, these sums have 0.58 states per eV and atom at the Fermi level.", "The resistivity times λ is 21.0 × 10⁻¹⁶ Ω m² in the ab plane and 23.5 along c, with a harmonic mean of 21.8.", "The remaining notes are on the crystal's structure and ground state.", "The crystal's relaxation moved far from the starting structure."]}, "run_times": {"this_property": ["r²SCAN single point with band energies (12 atoms, 245 k-points, bands at 40 k-points): 19 s on 4 vCPUs (AMD EPYC).", "r²SCAN single point with band energies, 15 runs (12 atoms, 245 k-points): from 14 s (bands at 133 k-points) to 45 s (bands at 786 k-points) on 16 vCPUs (AMD EPYC), summing to 7.8 min.", "BoltzTraP2, band interpolation and Boltzmann transport, 4 runs (12 atoms): from 4 s (9 bands, 40 irreducible k-points) to 29 s (10 bands, 1,887 irreducible k-points) on 4 vCPUs (AMD EPYC), summing to 44 s.", "BoltzTraP2, band interpolation and Boltzmann transport (12 atoms, 10 bands, 5,975 irreducible k-points): 2.4 min on 32 vCPUs (AMD EPYC).", "Together these used 3.4 vCPU-hours."]}}